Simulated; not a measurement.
{"property": "how strain changes a point defect's energies", "host": "wurtzite ZnO", "formula": "ZnO", "defect": "an interstitial N", "symbol": "N_i", "method": "Plane-wave PAW DFT, in a supercell of 300 sites with one k-point at Γ, Gaussian smearing of 0.01 eV and no symmetry, at 0 K and without vibrations, dispersion or spin–orbit coupling. Each charge starts from its own lowest site, structure and spin, which a search of many sites, rebonded shapes and random moves had found in r²SCAN and HSE06, without strain. HSE06 relaxed the atoms to 0.005 eV/Å without strain, and to 0.01 at each strain of the series. DD-r²SCAN and r²SCAN each moved the atoms again, without strain. Each method has its own lattice and elastic constants, and its cutoff's middle is 510 eV in HSE06, 570 eV in DD-r²SCAN and 570 eV in r²SCAN. DD-r²SCAN is a dielectric-dependent global hybrid on r²SCAN, whose 23.1% of exact exchange is the inverse of r²SCAN's optical permittivity. Each relaxed cell was searched for lower electronic states, with an open shell's net spin held. A strained one starts from the unstrained structure and magnetic order, so another form may come lower under strain. Dipoles come from the stress less the perfect supercell's, averaged over the defect's own symmetry. Charged formation energies have Kumagai and Oba's correction, with r²SCAN's static permittivity and its slope in the strain. Their dipoles take the band edge's own slope, in place of the program's estimated offset.", "known_error": "Against measurements, and as a share of their mean size, HSE06 missed the volumes of 12 dopants in Si, Ge, GaAs and diamond by 20% on average, the pressure shifts of 16 levels in Si, Ge, GaAs and InP by 19%, and the traceless dipoles of 6 defects in Si and diamond by 26%, with every clear sign right. Most of those levels' shifts are largely the band's own. No other host was checked, and so no oxide or nitride.", "definitions": "Strain and stress are positive in tension. The conventional cell's a lies along x and its b in the plane of x and y, and tensors are listed as xx, yy, zz, yz, xz and xy. The elastic dipole is minus the formation energy's slope in the strain, with the atoms' chemical potentials fixed. The relaxation volume is that energy's slope in the pressure, where 1 Å³ is 6.24 meV/GPa. It's the crystal's change of volume at a fixed number of sites. An atom's listed neighbours are only its nearest, and may leave out bonds that are over about a tenth longer. A charged defect's values depend on where its electrons go, and have the Fermi level tied to the valence band's top unless they name the conduction band. Where a strain splits either edge, dipoles and slopes take its mean, while the series takes the highest valence state and the lowest conduction one. Under biaxial strain the crystal is a film on the named plane with a free face, and under uniaxial stress a bar along the named direction with free sides, both by linear elasticity. Slopes are for the printed orientation under each equivalent plane or direction. The series takes at each sign the one that lowers the energy most, as if the defect could turn. Each charge is oriented and turned by itself, so the difference of two charges' printed slopes needn't be a level's. The values hold only for the printed form and its copies under the host's symmetry. Any form on an unlike site or along an unlike bond (basal instead of along c, or the reverse) wasn't strained, though it can lie close in energy and have slopes of the other sign.", "notes": ["By the search it can also take the charge +3, at which it wasn't strained."], "host_crystal": {"space_group": "P6_3mc", "a_b_c_Å": {"HSE06": [3.249, 3.249, 5.221], "DD-r²SCAN": [3.226, 3.226, 5.176], "r²SCAN": [3.236, 3.236, 5.211]}, "volume_per_atom_Å3": {"HSE06": 11.94, "DD-r²SCAN": 11.66, "r²SCAN": 11.81}, "bulk_modulus_GPa": {"HSE06": 145, "DD-r²SCAN": 158, "r²SCAN": 150}, "elastic_constants_in_HSE06_GPa": {"C11": 213, "C12": 121, "C13": 105, "C33": 219, "C44": 43, "C66": 46}, "band_gap_eV": {"HSE06": 2.52, "DD-r²SCAN": 3.41, "r²SCAN": 1.26}, "gap_under_pressure_meV_per_GPa": {"HSE06": 16.1, "DD-r²SCAN": 15.4, "r²SCAN": 10.3}, "dipole_to_add_per_unit_charge_for_the_conduction_band_in_HSE06_eV": [1.6, 1.6, 3.6, 0.0, 0.0, 0.0]}, "states": [{"charge": 1, "net_spin_μB": 2, "structure_in_HSE06": {"point_group_within_0.04_Å": "m", "in_words": "One N has 1 O at 1.24 Å and 2 Zn at 2.08 Å, and lies 0.56 Å from a site of O, which in the perfect crystal has 4 neighbours at a mean 1.98 Å. One O has 1 N at 1.24 Å, and lies 0.67 Å from a site of O, which in the perfect crystal has 4 neighbours at a mean 1.98 Å. The host's other largest moves are Zn by 0.52 Å, Zn by 0.45 Å, Zn by 0.39 Å and Zn by 0.39 Å. The largest moments, in μB, are 1.03 on N and 0.60 on O.", "nearest_atoms_Å": ["O 0.00 -0.50 -0.36", "N 0.00 0.50 0.36", "Zn -1.91 1.19 0.84", "Zn 1.91 1.19 0.84", "Zn 0.00 -2.28 0.79", "Zn 0.00 -0.02 -2.46"]}, "Bader_charges_and_volumes_in_HSE06": "N -0.14 e and 11.5 Å³; O -0.65 e and 11.4 Å³; the perfect host's O -1.31 e and 13.4 Å³; the perfect host's Zn +1.31 e and 10.4 Å³", "elastic_dipole_eV": {"HSE06": [13.0, 15.4, 12.7, 1.1, 0.0, 0.0], "DD-r²SCAN": [13.7, 16.1, 13.4, 1.2, 0.0, 0.0], "r²SCAN": [13.0, 15.3, 13.0, 1.1, 0.0, 0.0]}, "relaxation_volume_Å3": {"HSE06": 15.1, "DD-r²SCAN": 14.5, "r²SCAN": 14.7}, "relaxation_volume_with_the_Fermi_level_at_the_conduction_band_Å3": {"HSE06": 17.7, "DD-r²SCAN": 17.0, "r²SCAN": 16.3}, "slopes_of_the_formation_energy": {"meV_per_%_of_biaxial_strain": {"(0 0 1)": {"HSE06": -162, "DD-r²SCAN": -160, "r²SCAN": -151}}, "meV_per_%_of_strain_under_uniaxial_stress": {"[1 0 0]": {"HSE06": -29, "DD-r²SCAN": -26, "r²SCAN": -22}, "[1 1 0], [0 1 0]": {"HSE06": -54, "DD-r²SCAN": -52, "r²SCAN": -49}}}}, {"charge": 0, "net_spin_μB": 1, "structure_in_HSE06": {"point_group_within_0.04_Å": "m", "in_words": "One N has 1 O at 1.35 Å and 2 Zn at 1.94 Å, and lies 0.54 Å from a site of O, which in the perfect crystal has 4 neighbours at a mean 1.98 Å. One O has 1 N at 1.35 Å and 2 Zn at 1.98 Å, and lies 0.82 Å from a site of O, which in the perfect crystal has 4 neighbours at a mean 1.98 Å. The host's other largest moves are Zn by 0.36 Å and Zn by 0.36 Å. The largest moments, in μB, are 0.66 on N and 0.19 on O.", "nearest_atoms_Å": ["N 0.00 -0.51 -0.45", "O 0.00 0.51 0.45", "Zn 0.00 -2.20 0.49", "Zn 0.00 -0.08 -2.34", "Zn 1.88 1.09 0.62", "Zn -1.88 1.09 0.62"]}, "Bader_charges_and_volumes_in_HSE06": "N -0.48 e and 11.9 Å³; O -0.85 e and 10.9 Å³", "elastic_dipole_eV": {"HSE06": [9.8, 12.9, 10.2, 0.7, 0.0, 0.0], "DD-r²SCAN": [10.3, 13.4, 10.6, 0.6, 0.0, 0.0], "r²SCAN": [9.6, 12.6, 10.0, 0.5, 0.0, 0.0]}, "relaxation_volume_Å3": {"HSE06": 12.1, "DD-r²SCAN": 11.6, "r²SCAN": 11.5}, "slopes_of_the_formation_energy": {"meV_per_%_of_biaxial_strain": {"(0 0 1)": {"HSE06": -130, "DD-r²SCAN": -128, "r²SCAN": -121}}, "meV_per_%_of_strain_under_uniaxial_stress": {"[1 0 0]": {"HSE06": -14, "DD-r²SCAN": -12, "r²SCAN": -10}, "[1 1 0], [0 1 0]": {"HSE06": -48, "DD-r²SCAN": -47, "r²SCAN": -43}}}}], "levels": [{"transition": "(+1/0)", "above_the_valence_band_eV": {"HSE06": 2.02, "DD-r²SCAN": 2.42, "r²SCAN": 1.11}, "growth_of_its_distance_from_the_valence_band_meV_per_GPa": {"HSE06": -19, "DD-r²SCAN": -19, "r²SCAN": -20}, "growth_of_its_distance_from_the_conduction_band_meV_per_GPa": {"HSE06": 35, "DD-r²SCAN": 34, "r²SCAN": 30}}], "agreement_of_the_methods": "Each of the defect's volumes and slopes has 3 methods. Of the 11 that aren't close to zero, they agree on every sign, and their range is a median 8% of the largest size. They agree on the order of the charges' volumes.", "series_in_HSE06": {"hydrostatic_pressure": {"volume_change_%": [-1.5, 0.0, 1.5], "pressure_GPa": [2.25, 0.0, -2.1], "band_gap_eV": [2.559, 2.524, 2.489], "charge_+1": {"change_in_formation_energy_meV": [207, 0, -202], "the_same_at_the_conduction_band_meV": [242, 0, -237], "mean_distance_from_N_to_its_1_nearest_O_Å": [1.237, 1.237, 1.238]}, "charge_0": {"change_in_formation_energy_meV": [166, 0, -162], "mean_distance_from_N_to_its_1_nearest_O_Å": [1.351, 1.352, 1.353]}, "(+1/0)_above_the_valence_band_eV": [1.975, 2.016, 2.057]}, "biaxial_strain_on_(0 0 1)": {"strain_%": [-2.0, -1.0, 0.0, 1.0, 2.0], "stress_GPa": [-4.88, -2.39, 0.0, 2.27, 4.43], "volume_change_per_unit_strain": 1.04, "band_gap_eV": [2.508, 2.519, 2.524, 2.523, 2.516], "rise_of_the_valence_top_beyond_its_mean_slope_meV": [2, 1, 0, 1, 3], "charge_+1": {"change_in_formation_energy_meV": [313, 160, 0, -164, -332], "the_same_at_the_conduction_band_meV": [297, 155, 0, -165, -340], "mean_distance_from_N_to_its_1_nearest_O_Å": [1.236, 1.237, 1.237, 1.237, 1.238]}, "charge_0": {"change_in_formation_energy_meV": [256, 129, 0, -131, -263], "mean_distance_from_N_to_its_1_nearest_O_Å": [1.349, 1.351, 1.352, 1.353, 1.355]}, "(+1/0)_above_the_valence_band_eV": [1.959, 1.986, 2.016, 2.05, 2.086]}, "uniaxial_stress_along_[1 0 0]_unless_another_is_named": {"strain_%": [-1.0, 0.0, 1.0], "stress_GPa": [-1.33, 0.0, 1.3], "volume_change_per_unit_strain": 0.29, "band_gap_eV": [2.506, 2.524, 2.507], "rise_of_the_valence_top_beyond_its_mean_slope_meV": [17, 0, 16], "charge_+1": {"direction": ["[1 0 0]", null, "[1 1 0]"], "change_in_formation_energy_meV": [44, 0, -39], "the_same_at_the_conduction_band_meV": [26, 0, -56], "mean_distance_from_N_to_its_1_nearest_O_Å": [1.237, 1.237, 1.237]}, "charge_0": {"direction": ["[1 0 0]", null, "[1 1 0]"], "change_in_formation_energy_meV": [12, 0, -49], "mean_distance_from_N_to_its_1_nearest_O_Å": [1.351, 1.352, 1.352]}, "(+1/0)_above_the_valence_band_eV": [1.985, 2.016, 2.006]}}, "run_times": ["HSE06 relaxation and search for lower states of the perfect supercell, in the DFT code (300 atoms): 42 s on one H200.", "HSE06 relaxation and search for lower states, in the DFT code, 2 runs (301 atoms): 56 to 57 s each on one H200.", "HSE06 relaxations and searches for lower states under strain of the perfect supercell, in the DFT code, 4 runs (300 atoms): 83 to 149 s each on one H200.", "HSE06 relaxations and searches for lower states under strain, in the DFT code, 2 runs (301 atoms): 274 to 293 s each on one H200.", "DD-r²SCAN relaxation and search for lower states of the perfect supercell, in the DFT code (300 atoms): 66 s on one H200.", "DD-r²SCAN relaxation and search for lower states, in the DFT code, 2 runs (301 atoms): 62 to 79 s each on one H200.", "r²SCAN relaxation and search for lower states of the perfect supercell, in the DFT code (300 atoms): 86 s on 32 vCPUs (AMD EPYC).", "r²SCAN relaxation and search for lower states, in the DFT code, 2 runs (301 atoms): 234 to 408 s each on 32 vCPUs (Intel Xeon)."]}